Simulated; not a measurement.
{"formula": "BaIn2Si3O10", "space_group": "P2_1/m", "property": "lattice thermal conductivity", "of": {"temperature_K": 600}, "method": {"name": "the phonons' Boltzmann equation with three-phonon, four-phonon and isotope scattering, and wave-like tunnelling between branches, on forces from r²SCAN", "program": "The DFT code, phono3py 4.13 and FourPhonon 1.3, with our own scripts for the force constants", "known_error": "In our test of r²SCAN near 300 K on 44 crystals that are bonded in three dimensions, it lay typically 13% above single crystals' measured values and 50% above polycrystals', and one in ten was off by a factor of 2."}, "notes": ["The crystal is taken as perfectly ordered, and any mixing of its elements on one kind of site, as in a solid solution, would usually lower the conductivity, and greatly if their masses differ widely.", "The conductivity is a mean over directions, for the perfect lattice as it is at 0 K, whether or not that survives to this temperature.", "The force constants were fitted to the forces in 70 randomly displaced supercells, with Born charges found by perturbation theory with r²SCAN.", "The strongest bonds set the cubic forces' share, which says little of a loosely held atom.", "The carriers' medians are weighted by the heat that each mode carries, and that of the free path needn't be the product of the other two. These medians follow whichever modes still carry the heat, so more scattering can raise them.", "Branches are counted from the lowest at each wavevector.", "The phonons' mesh has 147 wavevectors, and a listed mode's share of the heat is that of all its equivalent wavevectors together. The modes nearest Γ also stand for the longer waves that the mesh misses, so their shares, and those of the lowest frequencies, depend on the mesh.", "Tunnelling between branches is in the conductivity, and is left out of the shares of the heat and of the medians.", "An element's sites are numbered in the order in which the structure lists them.", "Wavevectors q are in the reciprocal axes of the conventional cell.", "The remaining notes are on the crystal's structure and ground state.", "The gap in r²SCAN is typically 20 to 30% too narrow, by our tests."], "values": {"conductivity_W_per_m_K": 2.1, "conductivity_by_axis_W_per_m_K": {"a": 2.1, "b": 1.9, "c": 2.4}, "isotopically_pure_conductivity_W_per_m_K": 2.1, "conductivity_in_100_nm_grains_W_per_m_K": 1.8, "conductivity_by_axis_within_one_100_nm_grain_W_per_m_K": {"a": 1.7, "b": 1.7, "c": 1.9}, "frequency_below_which_heat_is_carried_in_100_nm_grains_cm-1": {"50%": 62, "90%": 304}, "percent_of_heat_by_the_lowest_three_branches_in_100_nm_grains": 59, "lattice_thermal_diffusivity_mm2_per_s": 0.74, "isochoric_heat_capacity_MJ_per_m3_K": 2.87, "heat_carriers": {"median_free_path_nm": 17, "median_speed_km_per_s": 2.8, "median_lifetime_ps": 5.6, "percent_of_heat_capacity_that_carries_half_the_heat": 0.47}, "frequency_below_which_heat_is_carried_cm-1": {"50%": 53, "90%": 233}, "percent_of_heat_by_frequency_cm-1": {"0 to 50": 45, "50 to 100": 33, "100 to 150": 8, "150 to 200": 3, "200 to 250": 2, "250 to 300": 1, "300 to 350": 1, "350 to 400": 1, "400 to 450": 0, "over 450": 5}, "percent_of_heat_by_branch": {"1": 28, "2": 24, "3": 15, "4": 4, "5": 4, "6": 1, "7 to 96": 24}, "modes_that_carry_the_most_heat": [{"branch": 1, "at": "q = (1/7, 0, 0)", "equivalent_wavevectors": 2, "frequency_cm-1": 32, "speed_km_per_s": 3.3, "lifetime_ps": 34, "percent_of_heat": 6.0}, {"branch": 3, "at": "q = (0, 0, 1/7)", "equivalent_wavevectors": 2, "frequency_cm-1": 49, "speed_km_per_s": 6.2, "lifetime_ps": 10, "percent_of_heat": 5.1}, {"branch": 2, "at": "q = (0, 0, 1/7)", "equivalent_wavevectors": 2, "frequency_cm-1": 26, "speed_km_per_s": 3.4, "lifetime_ps": 33, "percent_of_heat": 4.7}, {"branch": 3, "at": "q = (1/7, 0, −1/7)", "equivalent_wavevectors": 2, "frequency_cm-1": 66, "speed_km_per_s": 5.8, "lifetime_ps": 6.2, "percent_of_heat": 3.3}, {"branch": 1, "at": "q = (1/7, 1/3, 0)", "equivalent_wavevectors": 4, "frequency_cm-1": 39, "speed_km_per_s": 2.7, "lifetime_ps": 14, "percent_of_heat": 2.9}, {"branch": 1, "at": "q = (0, 0, 1/7)", "equivalent_wavevectors": 2, "frequency_cm-1": 22, "speed_km_per_s": 3.0, "lifetime_ps": 26, "percent_of_heat": 2.9}, {"branch": 2, "at": "q = (1/7, 1/3, 0)", "equivalent_wavevectors": 4, "frequency_cm-1": 39, "speed_km_per_s": 3.0, "lifetime_ps": 11, "percent_of_heat": 2.8}, {"branch": 2, "at": "q = (0, 1/3, 1/7)", "equivalent_wavevectors": 4, "frequency_cm-1": 42, "speed_km_per_s": 3.6, "lifetime_ps": 6.8, "percent_of_heat": 2.6}], "heat_capacity_weighted_anharmonic_linewidth_percent_of_frequency": 3.8, "cubic_forces_at_classical_thermal_displacements_percent_of_harmonic": 19, "four_phonon_percent_of_heat_carrying_phonons_scattering": 13, "tunnelling_percent_of_conductivity": 25}, "structure": {"cell": {"a": 5.34, "b": 11.995, "c": 6.651, "beta": 106.5}, "sites": [["Ba", "2e", 0.2442, 0.25, 0.4781], ["In", "4f", 0.1569, 0.6, 0.1785], ["Si", "2e", 0.423, 0.25, 0.0115], ["Si", "4f", 0.3005, 0.5569, 0.709], ["O", "2e", 0.122, 0.25, 0.8686], ["O", "2e", 0.6387, 0.25, 0.8828], ["O", "4f", 0.0952, 0.5475, 0.8535], ["O", "4f", 0.1493, 0.6177, 0.4921], ["O", "4f", 0.4399, 0.0592, 0.6918], ["O", "4f", 0.4612, 0.1419, 0.1651]], "relaxed_in": "r²SCAN", "starting_structure": "a guess, made by putting other elements into another crystal's structure, and relaxing or resizing it with learned potentials"}, "ground_state": {"method": "r²SCAN", "program": "dft", "energy_above_hull_meV_per_atom": 0, "magnetic_order": "none"}, "notes_on_the_results": {"notes": ["The conductivity would be 13% higher without four-phonon scattering, and unchanged in the relaxation-time approximation.", "Our own correction for the longest sound waves, which phono3py's mesh samples poorly, gives 14% of the conductivity.", "The grains' walls are taken to scatter every phonon. The conductivity in grains includes 0.54 W/(m K) of tunnelling, which was calculated again with the walls' scattering added to the modes' widths. The values by axis within one grain include tunnelling.", "Tunnelling isn't calculated again for the mean values without four-phonon scattering and with one isotope of each element, but is held at 0.54 W/(m K).", "By the fitted force constants, the lowest optical mode at Γ is 68 cm⁻¹, with 47% of its kinetic energy on In, 31% on O (13% on O4), 11% on Si (11% on Si2) and 11% on Ba; and the lowest mode of the waves that double the cell, at q = (0, 1/2, 0), is 38 cm⁻¹, moving the atoms mostly along c, with 39% of its kinetic energy on In, 26% on O, 22% on Ba and 13% on Si. Under 40 cm⁻¹ the fit can be off by tens of cm⁻¹, and can hide a weak instability. A mode can be low because its atoms are heavy, so these shares needn't show which atom is held most loosely.", "A separate calculation of its harmonic spectrum, by frozen waves, found no imaginary mode at its own wavevectors."]}, "run_times": {"this_property": ["Drawing of randomly displaced supercells: 5 s on 4 vCPUs (AMD EPYC).", "r²SCAN single point, 70 runs: from 8 s (96 atoms, 3 k-points) to 38 s (160 atoms, 6 k-points) on 16 vCPUs (AMD EPYC), summing to 17 min.", "r²SCAN single point, 4 runs (96 atoms, 2 k-points): 18 to 19 s each on 4 vCPUs (AMD EPYC), summing to 74 s.", "r²SCAN DFPT permittivity and Born charges with their ground state (32 atoms, 24 k-points, further k-points of its own for the field's response): 36 s on 16 vCPUs (AMD EPYC).", "phono3py and FourPhonon, phonon Boltzmann transport with three-phonon scattering and randomly sampled four-phonon processes, after a fit of force constants to given forces (32 atoms, 147 three-phonon q-points): 13 min on 16 vCPUs (AMD EPYC).", "Together these used 8.3 vCPU-hours."]}}